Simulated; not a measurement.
{"formula": "ZrP2S8", "space_group": "P-4n2", "property": "effective masses", "method": {"name": "r²SCAN+rVV10 without spin–orbit coupling or phonons, as the bare bands' conductivity masses, averaged over each edge's carriers at 300 K", "program": "The DFT code and BoltzTraP2 26.3.1", "known_error": "In our tests against HSE06 with spin–orbit coupling, r²SCAN's mean masses were 8% off for the electrons of 12 semiconductors and 13% off for the holes of nine, which were mostly too light."}, "notes": ["A carrier's mass is the harmonic mean over directions.", "The distance to the next band is the least at one k-point, among the states within 0.1 eV of the edge.", "Spin–orbit coupling splits a degenerate valence top, and can make the holes' density-of-states mass lighter.", "Values are capped at 50 mₑ. A heavier mass is only rough, and the interpolation's noise can make it far too light.", "The remaining notes are on the crystal's structure and ground state.", "The gap in r²SCAN+rVV10 is typically 20 to 30% too narrow, by our tests."], "values": {"electron_mass_mₑ": 2.4, "electron_masses_by_direction_mₑ": {"in the ab plane": 9.8, "along c": 0.93}, "electron_density_of_states_mass_mₑ": 4.0, "effective_density_of_conduction_states_at_300_K_per_cm3": 2e+20, "conduction_bottom_at": "Γ", "distance_to_the_next_conduction_band_eV": 0.0, "hole_mass_mₑ": 1.9, "hole_masses_by_direction_mₑ": {"in the ab plane": "over 50", "along c": 0.64}, "hole_density_of_states_mass_mₑ": 6.7, "effective_density_of_valence_states_at_300_K_per_cm3": 4.4e+20, "valence_top_at": "Γ", "distance_to_the_next_valence_band_eV": 0.0}, "structure": {"cell": {"a": 12.437, "c": 7.184}, "sites": [["Zr", "4f", 0.0958, 0.4042, 0.25], ["P", "8i", 0.0743, 0.168, 0.0764], ["S", "8i", 0.0055, 0.7834, 0.3007], ["S", "8i", 0.0197, 0.8572, 0.8359], ["S", "8i", 0.0567, 0.5606, 0.4906], ["S", "8i", 0.1848, 0.2746, -0.0044]], "relaxed_in": "r²SCAN+rVV10", "starting_structure": "a guess, made by putting other elements into another crystal's structure, and relaxing or resizing it with learned potentials"}, "ground_state": {"method": "r²SCAN+rVV10", "program": "dft", "energy_above_hull_meV_per_atom": 3, "magnetic_order": "none"}, "notes_on_the_results": {"notes": ["Holes, whose edge lies at Γ: 760 mₑ in the ab plane and 0.64 along c, with a harmonic mean of 1.91. Their density-of-states mass, with all bands and valleys, is 6.75 mₑ. Two bands meet at the edge, to within 5 meV."]}, "run_times": {"this_property": ["r²SCAN+rVV10 single point with band energies, 5 runs (44 atoms, 8 k-points): from 24 s (bands at 12 k-points) to 3.3 min (bands at 320 k-points) on 16 vCPUs (AMD EPYC), summing to 8.5 min.", "r²SCAN+rVV10 single point with band energies (44 atoms, 8 k-points, bands at 1 k-point): 22 s on 4 vCPUs (AMD EPYC).", "BoltzTraP2, band interpolation and Boltzmann transport (44 atoms, 6 bands, 124 irreducible k-points): 3 s on 4 vCPUs (AMD EPYC).", "Together these used 2.3 vCPU-hours."]}}